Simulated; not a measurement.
{"formula": "Ra2Zn2Sb2O", "space_group": "P6_3/mmc", "property": "Bader charges", "method": {"name": "r²SCAN+rVV10, with Bader's analysis of the density", "program": "our DFT code", "known_error": "In our tests on over 100 crystals, our DFT code's and VASP's mean charges of an element differed by 0.01 e in the median, and by about 0.3 e at most, in perchlorates, where our DFT code's match a calculation with all the electrons."}, "notes": ["Sites are numbered by element in the order of the structure's list, and are given only where an element's atoms differ by 0.05 e or more.", "A Bader charge is not an oxidation state: in a salt it's usually smaller, and in an alloy it also counts how the atoms share the space.", "Our own script averages the atoms' charges, and gives any maximum of the density on a bond between two like atoms of a non-metal or metalloid to those atoms.", "The values leave out spin–orbit coupling.", "The remaining notes are on the crystal's structure and ground state.", "Nearly all the compounds of Ra from which the hull is built are copies of like elements' compounds, so a missing competing phase is likelier than usual.", "The gap of an oxide of Zn, Cd, In or tetravalent Sn in r²SCAN+rVV10 is often half the real one.", "With spin–orbit coupling a gap in r²SCAN+rVV10 is usually too narrow, so it needn't be nearer the real one than the gap without."], "structure": {"cell": {"a": 4.661, "c": 20.528}, "sites": [["Ra", "2a", 0, 0, 0], ["Ra", "2b", 0, 0, 0.25], ["Zn", "4f", "1/3", "2/3", 0.1508], ["Sb", "4f", "1/3", "2/3", 0.6154], ["O", "2c", "1/3", "2/3", 0.25]], "relaxed_in": "r²SCAN+rVV10", "starting_structure": "a guess, made by putting other elements into another crystal's structure, with its cell estimated from like compounds, by learned potentials and a fit to DFT's volumes"}, "values": {"mean_charges_e": {"Ra": 1.4, "Zn": 0.46, "Sb": -1.17, "O": -1.38}, "charges_of_unlike_sites_e": {"Ra1": 1.35, "Ra2": 1.46}, "mean_basin_volumes_Å3": {"Ra": 30.8, "Zn": 17.0, "Sb": 41.7, "O": 14.2}}, "ground_state": {"method": "r²SCAN+rVV10", "program": "our DFT code", "energy_above_hull_meV_per_atom": 0, "magnetic_order": "none"}, "run_times": {"this_property": ["Our DFT code, r²SCAN+rVV10 single point with Bader charges (14 atoms, 128 k-points): 96 s on 4 vCPUs (Intel Xeon)."]}}